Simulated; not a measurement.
{"series": "Substitutional Ti at the ⟨100⟩ edge dislocation in bcc elements", "what_changes": "the host", "about": "These values are gathered from the members' own records, and the series may have further members that aren't given here. A pair of members is compared in the methods that have both. The methods disagree on it if two put it in opposite orders, each by more than any stated margin, and it's otherwise too close to tell if one is within that margin. Signs are counted likewise. A percentage is null where the mean size is within the margin. Agreement between methods doesn't show that they're right.", "quantities": [{"quantity": "the binding energy at the best place found, in eV (positive for attraction)", "methods_and_checks": ["Plane-wave PAW DFT, on periodic arrays of dislocations 1 to 4 nm apart. PBEsol relaxed the structures, or RPBE those of Fe, Co and Ni, and the other methods are single points. This kind of calculation narrowly missed its check against measurements. r²SCAN gave 9 of 13 bindings within a factor of 1.5 (median error 18%), while H in Al, N in Fe, O in Ta and Ag in Al were 36 to 70% too weak. Differences between like cases had 13 of 16 signs right, but a median error of 53%, where 50% was allowed. That covers only the hosts Al, Fe, Ni, Cu, Ag, Ta and W."], "members": [{"member": "Mo", "PBEsol": 0.04, "r²SCAN": 0.05, "RPBE": 0.06}, {"member": "Ta", "PBEsol": 0.62, "r²SCAN": 0.6, "RPBE": 0.52}, {"member": "W", "PBEsol": 0.22, "r²SCAN": 0.28, "RPBE": 0.25}], "agreement": {"margin": 0.03, "all methods": {"on_each_member's_sign": {"agree": 3, "disagree": 0}, "on_each_pair's_order": {"agree": 3, "disagree": 0}}, "r²SCAN against PBEsol": {"on_each_member's_sign": {"agree": 3, "disagree": 0}, "on_each_pair's_order": {"agree": 3, "disagree": 0}, "mean_difference": 0.0167, "mean_absolute_difference_as_percent_of_the_mean_size": 10.2, "mean_absolute_difference_in_changes_between_members_as_percent_of_their_mean_size": 13.8}, "RPBE against PBEsol": {"on_each_member's_sign": {"agree": 3, "disagree": 0}, "on_each_pair's_order": {"agree": 3, "disagree": 0}, "mean_difference": -0.0167, "mean_absolute_difference_as_percent_of_the_mean_size": 17.0, "mean_absolute_difference_in_changes_between_members_as_percent_of_their_mean_size": 22.4}}}]}